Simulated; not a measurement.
{"material": "Pm-3m YPt₃(110) on P2₁/m In₆S₇(100)", "family": "metals on semiconductors and insulators", "design": {"substrate": "In6S7", "film": "YPt3", "fit": 1}, "method": "One abrupt interface between two stoichiometric slabs in vacuum, at 0 K, with the film strained to the substrate. Indices are on the axes of each space group's standard setting. Each crystal was relaxed beforehand in r²SCAN+rVV10 in VASP. The learned potential PET-MAD ranked its faces and endings, and with D3 chose the arrangement, and but for magnetic metals and some other magnets set the film's thinning and inner displacements and each slab's far face, which DFT holds as they are. r²SCAN+rVV10 in our DFT code (PAW, 480 eV, dipole correction) relaxed up to 6 Å on each side of the interface, and the same atoms of each slab alone, for up to three pairs of endings. The values are those of the pair with the highest work of separation less the cost of its two cuts, which is the potential's less what the bare slabs gain in DFT. Band edges are those of the unstrained bulk crystals in HSE06, plus any spin–orbit shift from r²SCAN in VASP, lined up by the atoms' potentials in each slab's middle, and followed to the interface along any field there.", "check_against_measurements": {"summary": "The barriers were compared with published measurements on 249 pairs, whatever face was measured and with a pair's two barriers related by its measured gap, and were 0.45 eV off for electrons and 0.53 for holes (root mean square), with the largest misses on wide gaps. Their differences between two substrates under one metal beat predicting none, though for electrons only narrowly without the gaps of over 5 eV, but those between two metals on one substrate didn't: they were 0.44 eV off against 0.38, though 70% of those measured at 0.2 eV or more had the right sign. The works were compared with those of 62 pairs, mostly from liquid drops on ceramics or glass and then raised by 28% (the median by which the solid metals' calculated surface energies exceed their liquids' measured surface tensions), and were 0.76 J/m² too high on average, most of all on nitrides, SiC and diamond, and their differences were worse than predicting none (1.04 against 0.54 J/m²). The dipole is unchecked. Where two metals' barriers were calculated to differ by 0.65 eV or more, the measured difference was typically a third of that, so a ranking of metals is the calculation's, and may not hold in real contacts. The 25 electron barriers that were calculated at 0.6 eV or less, with 1.5 eV or more for holes, were 0.5 eV too low on average. About a fifth of the library was added after this comparison: most of its magnets, ordered alloys and semimetals, every crystal of over 24 atoms, and those with Pr, Nd or a noble gas. Eleven electron barriers with those metals, seven of them Cr's, were then 0.77 eV off, or 0.43 without Cr on BN, which was 2.2 eV too low. Three more were stopped unfinished.", "properties": {"electron barrier": {"bar": "missed, with an error in a change of substrate of 0.63 eV, against a bar of 0.40 and 1.31 for predicting no change", "least_change_taken_as_resolved": "0.65 eV"}, "hole barrier": {"bar": "missed, with an error in a change of substrate of 0.80 eV, against a bar of 0.40 and 1.71 for predicting no change", "least_change_taken_as_resolved": "0.8 eV"}}, "failed": {"a barrier's change between two metals on one substrate": "an error of 0.44 eV, against a bar of 0.40 and 0.38 for predicting no change", "work of separation": "an error in a change of 1.04 J/m², against a bar of 0.45 and 0.54 for predicting no change"}}, "known_limit": "Against measurements of liquid metals on crystals with a gap, this method's works of separation did worse than predicting no change. They are those of ideal, clean faces, and can be many times the measured ones, above all on diamond, SiC and nitrides.", "warnings": ["Only those faces of In₆S₇ that have small cells were tried, so it may have one of lower energy.", "Nothing tests how far the two crystals would react in time, or whether this interface could be grown. Other faces, endings or oxygen contents can give very different values."], "caution": "Some of these results are doubtful; see the notes after them.", "substrate": {"formula": "In6S7", "space_group": "P2_1/m", "lattice_lengths_A": [9.13, 3.886, 17.212], "face": "(100)", "cells_in_the_ending": 1, "outer_planes_before_relaxing": "In, S₂ at 0.7 Å, In₂ at 1.7 Å, S₂ at 2.6 Å", "on_the_relaxed_bare_face": "each element's outermost atom lies at a depth of 0.0 Å for S and 0.6 Å for In", "hse06_gap_eV": 0.71, "r2scan_rvv10_gap_without_spin_orbit_coupling_eV": 0.34, "spin_orbit_coupling_included": true, "bare_ionisation_energy_eV": 5.24, "bare_electron_affinity_eV": 4.53}, "film": {"formula": "YPt3", "space_group": "Pm-3m", "lattice_lengths_A": [4.088, 4.088, 4.088], "face": "(110)", "cells_in_the_ending": 1, "outer_planes_before_relaxing": "Pt₂, YPt at 1.4 Å, Pt₂ at 2.9 Å", "on_the_relaxed_bare_face": "each element's outermost atom lies at a depth of 0.0 Å for Pt and 1.3 Å for Y", "note": "The lattice lengths are the unstrained crystal's, and the bare levels the strained film's.", "bare_work_function_eV": 5.08}, "fit": "3 cells of YPt₃(110) on 1 of In₆S₇(100), with [001] along [010], in 66.9 Å² and 126 atoms; the film is strained by −0.8% and −5.0% in the plane and +3.4% along its normal", "values": {"electron_barrier_eV": 0.47, "hole_barrier_eV": 0.24, "work_of_separation_J_per_m2": 2.48, "shortest_distance_across_A": 2.28, "interface_dipole_eV": 0.07}, "standard_errors": {}, "definitions": {"electron_barrier_eV": "The substrate's conduction edge less the Fermi level.", "hole_barrier_eV": "The Fermi level less the substrate's valence edge.", "work_of_separation_J_per_m2": "The energy to part the interface into two relaxed slabs, with the film still strained.", "shortest_distance_across_A": "The shortest distance between an atom of the substrate and one of the film.", "interface_dipole_eV": "How far joining raises the film's levels against the substrate's, from where a common vacuum level puts them."}, "search": ["the learned potential PET-MAD, with D3's dispersion, relaxed 96 placings of 9 pairs of endings, and has a work of separation of 2.56 J/m² for this one", "In₆S₇ ends, before relaxing and in one cell of its face, in In, S₂ at 0.7 Å, In₂ at 1.7 Å, S₂ at 2.6 Å", "YPt₃ ends, before relaxing and in one cell of its face, in Pt₂, YPt at 1.4 Å, Pt₂ at 2.9 Å"], "other_endings": ["in the same DFT with In₆S₇ ending in InS₂, In₂ at 1.1 Å, S₂ at 2.0 Å, InS₂ at 2.7 Å, which ranks 0.14 J/m² behind: electron barrier 0.36 eV, hole barrier 0.34 eV, dipole +0.50 eV and work of separation 2.40 J/m², with a bare ionisation energy of 4.92 eV for In₆S₇ and Pt–S nearest across (its joined cell's furthest atom, of In, moved 2.01 Å; less sure, for a rearranged joined cell and the start of a reaction or of mixing)", "in the same DFT with YPt₃ ending in Pt, YPt at 1.4 Å, Pt₂ at 2.9 Å (the cut goes through a plane of Pt₂, and leaves it partly filled, with Pt), which ranks 0.35 J/m² behind: electron barrier 0.30 eV, hole barrier 0.41 eV, dipole −0.57 eV and work of separation 2.11 J/m², with a bare work function of 4.26 eV for YPt₃ and Pt–S nearest across (its joined cell's furthest atom, of In, moved 1.45 Å; less sure, for a rearranged joined cell and a rearranged bare slab)"], "bonding": "shortest distance across 2.28 Å (Pt–S, the film's atom first); contacts within 1.17 times their covalent radii and 0.7 Å of both atoms' shortest: Pt–S 6.0 per nm² at 2.28–2.38 Å, Pt–In 12.0 per nm² at 2.66–2.80 Å, Y–S 3.0 per nm² at 2.80–2.97 Å, Y–In 1.5 per nm² at 3.01 Å", "structure": {"cell_A": [[3.886, 0.0, 0.0], [0.0, 17.212, 0.0], [0.0, 0.0, 51.84]], "symbols": "In S S In In S S In S S S In In In In S S S In S S In In S S In In S S In In S S In S S S In In In In S S S In S S In In S S In In S S In In S S In S S S In In In In S S S In S S In In S S In Y Pt Pt Pt Y Pt Pt Pt Y Pt Pt Pt Y Pt Pt Pt Y Pt Pt Pt Y Pt Pt Pt Y Pt Pt Pt Y Pt Pt Pt Y Pt Pt Pt Y Pt Pt Pt Y Pt Pt Pt Y Pt Pt Pt", "substrate_atoms": 78, "positions_from_the_learned_potential_A": [[2.75, 1.84, 7.31], [2.26, 5.09, 6.8], [2.96, 14.37, 7.42], [2.92, 12.34, 8.67], [0.33, 5.2, 8.27], [2.92, 9.79, 8.81], [1.03, 0.16, 9.18], [2.95, 15.68, 9.51], [3.18, 3.33, 9.79], [0.98, 12.49, 10.25], [0.86, 6.58, 10.28], [0.98, 9.93, 10.48], [0.98, 1.92, 11.13], [2.84, 5.45, 11.62], [2.92, 14.37, 11.99], [2.91, 0.89, 12.42], [2.91, 11.96, 12.85], [0.97, 4.01, 12.88], [0.97, 8.78, 13.01], [2.91, 7.22, 13.54], [0.97, 14.93, 13.57], [2.91, 2.61, 14.29], [0.97, 12.51, 14.55], [0.97, 9.98, 15.33], [0.97, 1.33, 15.51], [2.91, 16.22, 15.56], [0.97, 6.64, 16.12], [2.91, 4.32, 16.17], [2.91, 12.89, 16.35], [2.91, 10.36, 17.13], [0.97, 3.04, 17.38], [2.91, 7.93, 18.11], [0.97, 15.64, 18.14], [2.91, 14.09, 18.67], [2.91, 1.64, 18.79], [0.97, 10.9, 18.83], [0.97, 4.76, 19.26], [0.97, 8.52, 19.71], [0.97, 0.13, 20.1], [2.91, 3.64, 20.51], [2.91, 12.46, 20.9], [2.91, 16.22, 21.35], [2.91, 10.08, 21.78], [0.97, 2.12, 21.82], [0.97, 6.89, 21.94], [2.91, 5.34, 22.47], [0.97, 13.05, 22.5], [2.91, 0.73, 23.23], [0.97, 10.62, 23.48], [0.97, 8.09, 24.27], [0.97, 16.66, 24.45], [2.91, 14.34, 24.5], [0.97, 4.76, 25.05], [2.91, 2.43, 25.1], [2.91, 11.0, 25.28], [2.91, 8.47, 26.07], [0.97, 1.16, 26.32], [2.91, 6.05, 27.04], [0.97, 13.76, 27.08], [2.91, 12.2, 27.61], [2.91, 16.97, 27.73], [0.97, 9.02, 27.76], [0.98, 2.91, 28.15], [0.97, 6.69, 28.65], [0.9, 15.44, 28.99], [2.92, 1.81, 29.38], [3.01, 10.57, 29.86], [2.84, 14.45, 30.33], [2.96, 8.19, 30.79], [0.92, 0.4, 30.86], [0.97, 5.08, 30.86], [2.91, 3.47, 31.35], [1.07, 11.25, 31.29], [2.85, 16.1, 32.22], [1.0, 8.97, 32.52], [0.96, 6.2, 33.16], [0.34, 13.36, 33.39], [0.94, 1.76, 33.1], [0.95, 4.67, 45.04], [0.95, 1.8, 44.79], [2.89, 3.28, 43.59], [2.89, 0.32, 43.59], [0.95, 1.8, 41.97], [0.95, 4.67, 42.06], [2.89, 0.36, 40.51], [2.89, 3.24, 40.51], [0.95, 4.7, 38.99], [0.94, 1.81, 39.04], [2.89, 3.27, 37.54], [2.88, 0.36, 37.55], [0.94, 1.79, 36.14], [0.95, 4.67, 35.98], [2.88, 0.31, 34.48], [2.88, 3.11, 34.53], [0.95, 16.15, 45.04], [0.95, 13.27, 44.79], [2.89, 14.75, 43.59], [2.89, 11.8, 43.59], [0.95, 13.28, 41.97], [0.95, 16.15, 42.06], [2.89, 11.84, 40.51], [2.89, 14.71, 40.51], [0.95, 16.14, 39.02], [0.96, 13.27, 39.03], [2.91, 14.71, 37.54], [2.91, 11.82, 37.55], [0.98, 13.28, 36.07], [0.97, 16.15, 36.03], [2.94, 11.86, 34.55], [2.9, 14.84, 34.59], [0.95, 10.41, 45.04], [0.95, 7.54, 44.79], [2.89, 9.02, 43.59], [2.89, 6.06, 43.59], [0.95, 7.54, 41.97], [0.95, 10.41, 42.06], [2.89, 6.1, 40.51], [2.89, 8.98, 40.51], [0.95, 10.38, 38.98], [0.94, 7.54, 38.95], [2.89, 8.95, 37.43], [2.89, 6.14, 37.44], [0.96, 7.55, 35.79], [0.99, 10.44, 35.96], [2.9, 5.75, 34.43], [2.92, 9.21, 34.44]], "relaxed_positions_A": [[2.75, 1.84, 7.31], [2.26, 5.09, 6.8], [2.96, 14.37, 7.42], [2.92, 12.34, 8.67], [0.33, 5.2, 8.27], [2.92, 9.79, 8.81], [1.03, 0.16, 9.18], [2.95, 15.68, 9.51], [3.18, 3.33, 9.79], [0.98, 12.49, 10.25], [0.86, 6.58, 10.28], [0.98, 9.93, 10.48], [0.98, 1.92, 11.13], [2.84, 5.45, 11.62], [2.92, 14.37, 11.99], [2.91, 0.89, 12.42], [2.91, 11.96, 12.85], [0.97, 4.01, 12.88], [0.97, 8.78, 13.01], [2.91, 7.22, 13.54], [0.97, 14.93, 13.57], [2.91, 2.61, 14.29], [0.97, 12.51, 14.55], [0.97, 9.98, 15.33], [0.97, 1.33, 15.51], [2.91, 16.22, 15.56], [0.97, 6.64, 16.12], [2.91, 4.32, 16.17], [2.91, 12.89, 16.35], [2.91, 10.36, 17.13], [0.97, 3.04, 17.38], [2.91, 7.93, 18.11], [0.97, 15.64, 18.14], [2.91, 14.09, 18.67], [2.91, 1.64, 18.79], [0.97, 10.9, 18.83], [0.97, 4.76, 19.26], [0.97, 8.52, 19.71], [0.97, 0.13, 20.1], [2.91, 3.64, 20.51], [2.91, 12.46, 20.9], [2.91, 16.22, 21.35], [2.91, 10.08, 21.78], [0.97, 2.12, 21.82], [0.97, 6.89, 21.94], [2.91, 5.34, 22.47], [0.97, 13.05, 22.5], [2.91, 0.73, 23.23], [0.97, 10.62, 23.48], [0.97, 8.09, 24.27], [0.97, 16.66, 24.45], [2.91, 14.34, 24.5], [0.97, 4.76, 25.05], [2.91, 2.43, 25.1], [2.91, 11.0, 25.28], [2.91, 8.47, 26.07], [0.97, 1.16, 26.32], [2.91, 6.05, 27.04], [0.97, 13.76, 27.08], [2.91, 12.2, 27.61], [2.91, 16.97, 27.73], [0.97, 9.02, 27.76], [0.97, 2.89, 28.16], [0.97, 6.68, 28.64], [0.9, 15.42, 28.97], [2.91, 1.81, 29.41], [3.01, 10.57, 29.85], [2.83, 14.47, 30.32], [2.95, 8.2, 30.82], [0.92, 0.42, 30.87], [0.97, 5.11, 30.88], [2.91, 3.51, 31.35], [1.07, 11.28, 31.26], [2.84, 16.09, 32.26], [0.99, 9.01, 32.52], [0.96, 6.18, 33.2], [0.27, 13.34, 33.39], [0.95, 1.72, 33.15], [0.95, 4.66, 45.05], [0.96, 1.79, 44.8], [2.9, 3.27, 43.6], [2.9, 0.31, 43.6], [0.96, 1.79, 41.99], [0.96, 4.66, 42.07], [2.9, 0.35, 40.52], [2.9, 3.23, 40.52], [0.96, 4.7, 39.02], [0.95, 1.8, 39.04], [2.9, 3.26, 37.55], [2.9, 0.34, 37.57], [0.95, 1.77, 36.16], [0.96, 4.65, 36.03], [2.89, 0.26, 34.54], [2.9, 3.09, 34.57], [0.95, 16.14, 45.05], [0.96, 13.26, 44.8], [2.9, 14.74, 43.6], [2.9, 11.79, 43.6], [0.96, 13.27, 41.99], [0.96, 16.14, 42.07], [2.9, 11.83, 40.52], [2.9, 14.7, 40.52], [0.96, 16.13, 39.06], [0.96, 13.25, 39.04], [2.91, 14.69, 37.58], [2.91, 11.81, 37.56], [0.97, 13.27, 36.09], [0.97, 16.13, 36.1], [2.94, 11.84, 34.6], [2.91, 14.81, 34.65], [0.95, 10.4, 45.05], [0.96, 7.53, 44.8], [2.9, 9.01, 43.6], [2.9, 6.05, 43.6], [0.96, 7.53, 41.99], [0.96, 10.4, 42.07], [2.9, 6.09, 40.52], [2.9, 8.97, 40.52], [0.96, 10.37, 39.02], [0.95, 7.53, 38.93], [2.89, 8.94, 37.45], [2.9, 6.13, 37.44], [0.96, 7.55, 35.83], [0.99, 10.42, 36.02], [2.9, 5.74, 34.49], [2.92, 9.22, 34.47]], "largest_force_eV_per_A": 0.016}, "notes_on_the_results": {"warnings": ["The joined cell has rearranged, moving an atom of S in In₆S₇ by 1.6 Å, and another search could end elsewhere.", "The crystals have begun to react or mix, and the values include that. These atoms have lost at least half of their shortest bonds to their own crystal, and are bonded to the other: 1 S of In₆S₇ (from In to Pt).", "Alone, the slab of In₆S₇ has rearranged, moving an atom of S by 1.4 Å. Its bare levels are that slab's, and the work is measured against it."]}, "run_times": ["structure search with the learned potential PET-MAD and D3 (126 atoms): 300 s on 16 vCPUs (Intel Xeon).", "r²SCAN+rVV10 potentials and edges of a bulk crystal in our DFT code (26 atoms): 20 s on 16 vCPUs (AMD EPYC).", "HSE06 band edges of a bulk crystal in our DFT code (26 atoms): 10 s on 60 vCPUs (AMD EPYC).", "r²SCAN+rVV10 relaxation of a slab in our DFT code, 7 runs (48 to 126 atoms): 79 to 1,192 s each on 16 vCPUs (Intel Xeon).", "r²SCAN+rVV10 single point of a slab in our DFT code, 7 runs (48 to 126 atoms): 78 to 648 s each on 16 vCPUs (Intel Xeon)."]}